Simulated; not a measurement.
{"film": "amorphous InGaZnO₄ (cooled at 3 K/ps)", "defect": "an added O₂ molecule", "series": "O₂ molecules in amorphous InGaZnO₄ (cooled at 3 K/ps), from site to site", "method": "Plane-wave PAW DFT in our DFT code, at the one k-point (¼, ¼, ¼) and at the film's own fixed lattice. r²SCAN found the structures, with the middle of a smooth cutoff at 330 eV in the searches and then at 540 eV. HSE06, DD-PBE0 and HISS are single points at those structures, at 510 eV. DD-PBE0 has 1/ε∞ = 0.275 of exact exchange, by the film's calculated ε∞, and HISS is a double range-separated hybrid. An even number of electrons was relaxed without spin, and then tested for a lower magnetic state in r²SCAN, but not in the hybrids. \"HSE06, relaxed\" is no single point, but has each structure converged again in HSE06. At each charge DFT relaxed starting structures about the site. Where a first round of those gave a form of the wanted sort, with an even number of electrons, a learned potential proposed more. The lowest form of that sort was taken, which needn't be the lowest in the cell. Where hops were searched, it then settled, step by step, into any lower minimum that it reaches with its charge kept, either over less than 0.2 eV or, if that minimum is no hop away, by a way no higher than its lowest hop. The film wasn't annealed about it. The two added O stay bonded: as a molecule at 0, a superoxide at −1 and a peroxide at −2. Unlike other even forms, the molecule was relaxed with spin, as a triplet, and has to keep at least 1.4 of its spin of 2 on its own atoms. Two separate added O may lie lower, and so may the charge −4, as two oxide ions. The first starts lay within about 3.5 Å of the chosen O, and were followed wherever they relaxed to. No dispersion correction was added, which would lower a molecule's energy in the film. Its turning and rattling are treated as harmonic vibrations, which is crude in a wide void. A hop moves the defect by over 1.5 Å, or changes which anions are bonded to each other. It keeps its charge all the way, and in r²SCAN has a barrier back of at least 0.15 eV. Ways on which the charge leaves for a band weren't aimed at, and don't count. A hop may only cross the void that it's in, and leaving that can take several times as much, so the lowest doesn't show how mobile it is. It starts beside its cell's widest void, so the barriers to leaving that are probably higher than those between narrower places. Only the triplet's moves to other voids were aimed at, and at most sites only to those in which the molecule has at least 1.6 of its spin. That shuts out narrow voids, and any where it shares its spin with the film's O. A way counts if it keeps 1.4 at every minimum, though it may have less at a saddle. Splitting, or bonding to the film's O as a singlet, may be easier. A hop's barrier is r²SCAN's highest saddle over the start, with no zero-point energy or correction for images. Where it has several, those within 0.1 eV of that one were tested too, and some lower ones, as where its prefactor is large. Its rate adds the waiting time over any of them that lengthens the wait by a quarter or more in some method. An untested one may still be the slowest. A rate is along that one way, and counts no time in any minimum but the start. A hop's end may fall further. A single hop may be undone, so these aren't the activation energies of diffusion. Climbing-image nudged elastic bands (NEBs) ran towards the likeliest neighbouring minima. A saddle was sought at each hump, and any that converged was relaxed down both sides, until saddles, or NEBs with no hump, joined the two ends, or a few rounds had run. The lowest hops found are given, with each sort of end in turn. Rates are from harmonic transition-state theory with quantum modes and no thermal expansion, times Skodje and Truhlar's tunnelling factor for a parabolic barrier. A prefactor is one saddle's rate divided by exp(−barrier/kT), so it includes the zero-point energy, which the barrier leaves out. Every method's rate has r²SCAN's prefactor, in which any other mode within 15 cm⁻¹ of zero counts as 15. The modes are the whole cell's, at the lower cutoff. Structures and charges are r²SCAN's. A way that was still unjoined after a few rounds of NEBs was dropped, unless those put it under every joined hop, in which case more were run. In, Ga and Zn count as bonded to O, F or N within 2.65, 2.35 and 2.5 Å, and to Cl within 0.35 more. Two anions are bonded within 2.1 Å, or 2.3 with Cl. A metal's count of O leaves out an added O₂. Its bond to O is broken or made if it passes that length by 0.15 Å on both sides.", "film's_making": "The film is modelled by 8 cubic, periodic and stoichiometric cells of 168 atoms, with no surface and no hydrogen of their own. A learned potential cooled each from a melt, at 3 K/ps from 1,900 to 700 K, at no pressure. r²SCAN relaxed the cells to zero pressure, though a cube keeps a shear stress of about 1 GPa, and aged them: it put a vacancy (neutral, and +2) or a proton at each O, or a hydride beside each metal atom, relaxed, undid that and relaxed again, and kept any form that was over 0.04 eV lower with no O–O or metal–metal bond. A wider search can still find lower ones. A sputtered or ALD film isn't made so, and its structure may differ.", "known_errors": "At 14 sites of seven such defects in two compositions, r²SCAN's search was repeated with about twice the starts and paths. Two, of F and Cl in an O's place, found lower starts and hadn't ended. Of the others' 14 lowest barriers, eight stayed within 0.05 eV, and six fell, by 3 to 23%, so a lower hop is often missed. Converged again in cells four times as large, in r²SCAN at the lower cutoff, 13 barriers moved by 0.06 eV (root mean square; 4% of their mean), and one of them by about 20%. Another, which moves 26 atoms, didn't converge there. At the same structures, 94 r²SCAN barriers, none of them O₂'s, differed in VASP by 0.05 eV (root mean square; 4% of their mean), and the oxide ion's by 9%. Against the RPA at the same structures, 131 barriers of F, Cl, N₂ and the oxide ion differed by 8% in r²SCAN, 4% in HSE06, 5% in DD-PBE0 and 14% in HISS (root mean squares, over their mean of 1.3 eV). These defects' prefactors weren't tested, and nor was the harmonic approximation.", "lab_check": "We know of no measured barrier or rate that is surely this defect's, so these values are unchecked.", "cell": {"atoms": "In24 Ga24 Zn24 O96", "side_Å": 12.88, "film's_density_g/cm³": 5.88}, "site": "cell 5, site 153, an O that was chosen beside its cell's widest void", "charges": [{"charge": "0", "start": {"it_is": "a triplet O₂ molecule", "bonds": ["O–O at 1.213 Å"], "its_anions": [{"atom": "O", "its_metals_(and_how_many_O_each_has)": "none", "Bader_charge_e": -0.02, "spin": 0.97}, {"atom": "O", "its_metals_(and_how_many_O_each_has)": "none", "Bader_charge_e": -0.12, "spin": 0.84}]}, "other_charges'_lowest_forms,_with_electrons_at_the_conduction_edge": {"−1": {"away_Å": 0.5, "over_this_start,_with_that_move_but_no_barrier_eV": {"r²SCAN": -0.5, "HSE06": -0.71, "DD-PBE0": -1.11, "HISS": -1.25, "HSE06, relaxed": -0.74}}, "−2": {"away_Å": 0.6, "over_this_start,_with_that_move_but_no_barrier_eV": {"r²SCAN": -0.66, "HSE06": -1.1, "DD-PBE0": -1.91, "HISS": -2.07, "HSE06, relaxed": -1.15}}}, "search": "12 relaxations at neighbouring places, 15 NEBs and 10 saddles, some of which may be the same", "hops": [{"hop": "O₂ moves to another place", "its_move_Å": 4.46, "saddles_on_the_way": 2, "film's_change": {"furthest_move": "O by 4.64 Å", "move_over_0.5_Å": "3 O, 1 In and 1 Ga", "bonds_broken": "1 In–O, 1 Ga–O and 1 Zn–O", "bonds_made": "2 In–O and 1 Ga–O"}, "saddle": {"its_unstable_mode_moves_most": "O", "bonds": ["O–O at 1.218 Å"], "its_anions": [{"atom": "O", "its_metals_(and_how_many_O_each_has)": "Zn at 2.34 Å (3 O)", "Bader_charge_e": -0.12, "spin": 0.86}, {"atom": "O", "its_metals_(and_how_many_O_each_has)": "none", "Bader_charge_e": -0.05, "spin": 0.91}], "atoms_within_3.5_Å_of_the_moving_O_xyz": "O 0.00 0.00 0.00; O 1.16 -0.32 -0.20; O -1.25 1.73 -1.25; O 0.41 -1.87 1.63; O 1.34 1.13 1.93; O 0.49 -1.17 -2.48; In 0.24 1.03 -2.58; Ga 0.75 -0.43 2.71; Zn -1.22 -2.45 0.81; Zn 1.08 -2.50 -1.04; O 2.55 1.72 -1.08; O -2.54 -0.72 -2.11; In -3.18 1.04 -0.89", "imaginary_wavenumber_cm⁻¹": 113}, "end": {"it_is": "a triplet O₂ molecule", "bonds": ["O–O at 1.224 Å"], "its_anions": [{"atom": "O", "its_metals_(and_how_many_O_each_has)": "In at 2.42 Å (5 O)", "Bader_charge_e": -0.17, "spin": 0.78}, {"atom": "O", "its_metals_(and_how_many_O_each_has)": "none", "Bader_charge_e": -0.05, "spin": 0.91}]}, "end_over_the_start_eV": {"r²SCAN": 0.01, "HSE06": 0.12, "DD-PBE0": 0.13, "HISS": 0.12, "HSE06, relaxed": 0.1}, "barrier_eV": {"r²SCAN": 0.68, "HSE06": 0.66, "DD-PBE0": 0.66, "HISS": 0.61, "HSE06, relaxed": 0.66}, "barrier's_range_across_methods": {"eV": 0.06, "percent_of_their_mean": 10}, "zero-point_change_eV": 0.04, "rates": {"100 °C": {"prefactor_THz": 0.22, "log10_of_the_rate_per_second": {"r²SCAN": 2.2, "HSE06": 2.4, "DD-PBE0": 2.5, "HISS": 3.1, "HSE06, relaxed": 2.5}, "range_in_decades": 0.8}, "250 °C": {"prefactor_THz": 0.26, "log10_of_the_rate_per_second": {"r²SCAN": 4.9, "HSE06": 5.0, "DD-PBE0": 5.1, "HISS": 5.5, "HSE06, relaxed": 5.1}, "range_in_decades": 0.6}, "400 °C": {"prefactor_THz": 0.28, "log10_of_the_rate_per_second": {"r²SCAN": 6.4, "HSE06": 6.5, "DD-PBE0": 6.5, "HISS": 6.8, "HSE06, relaxed": 6.5}, "range_in_decades": 0.5}}}], "notes": ["In r²SCAN, HSE06, DD-PBE0, HISS and relaxed HSE06, another charge's lowest form lies under the top of every hop that was found, so it may sooner change its charge in a film that has free electrons. Doing so in place may take more."]}], "note_on_the_runs": "A run of rough relaxations has up to four, with the time of all and the steps of the longest.", "run_times": ["rough r²SCAN relaxations of a search, in our DFT code, 3 runs (170 atoms): 684 to 1,375 s each on 8 vCPUs (AMD EPYC).", "rough r²SCAN bands, with their saddles and descents, in our DFT code, 15 runs (170 atoms): 386 to 11,435 s each on 8 vCPUs (AMD EPYC, Intel Xeon).", "r²SCAN saddle search and single point, in our DFT code (170 atoms): 642 s on 16 vCPUs (AMD EPYC).", "single points in HSE06, DD-PBE0, HISS, with the search for lower states, in our DFT code (170 atoms): 3,997 s on 32 vCPUs (AMD EPYC).", "HSE06 saddle search and single point, in our DFT code (170 atoms): 1,542 s on 32 vCPUs (AMD EPYC).", "r²SCAN relaxation and single point, in our DFT code (170 atoms): 422 s on 16 vCPUs (AMD EPYC).", "single points in HSE06, DD-PBE0, HISS, with the search for lower states, in our DFT code (170 atoms): 201 s on one H100.", "HSE06 relaxation and single point, in our DFT code (170 atoms): 74 s on one H100.", "the whole cell's rough r²SCAN force constants, by finite differences, in our DFT code (170 atoms): 13,425 s on 8 vCPUs (AMD EPYC).", "the whole cell's rough r²SCAN force constants, by finite differences, in our DFT code (170 atoms): 328 s on one H100."]}